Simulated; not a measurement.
{"formula": "TaIrS4", "space_group": "Pmn2_1", "property": "effective masses", "method": {"name": "r²SCAN+rVV10 without spin–orbit coupling or phonons, as the bare bands' conductivity masses, averaged over each edge's carriers at 300 K", "program": "The DFT code and BoltzTraP2 26.3.1"}, "notes": ["The layers lie in the ab plane.", "A carrier's mass is the harmonic mean over directions.", "The distance to the next band is the least at one k-point, among the states within 0.1 eV of the edge.", "Spin–orbit coupling on its heavy atoms can change the masses markedly.", "Coordinates of k are in the reciprocal axes of the conventional cell."], "caution": "Some of these results are doubtful; see the notes after them.", "values": {"electron_mass_mₑ": 1.1, "electron_masses_by_direction_mₑ": {"along a": 0.4, "along b": 7.4, "along c": 15}, "electron_mass_within_layers_mₑ": 0.76, "electron_density_of_states_mass_mₑ": 3.0, "effective_density_of_conduction_states_at_300_K_per_cm3": 1.3e+20, "conduction_bottom_at": "Γ", "distance_to_the_next_conduction_band_eV": 0.0, "hole_mass_mₑ": 1.7, "hole_masses_by_direction_mₑ": {"along b": 1.2, "along a": 1.4, "along c": 4.6}, "hole_mass_within_layers_mₑ": 1.3, "hole_density_of_states_mass_mₑ": 3.2, "effective_density_of_valence_states_at_300_K_per_cm3": 1.5e+20, "valence_top_at": "near k = (0.03, 0.5, 0.33)", "distance_to_the_next_valence_band_eV": 0.0}, "structure": {"cell": {"a": 3.469, "b": 11.284, "c": 11.86}, "sites": [["Ir", "2a", 0, 0.035, 0], ["Ir", "2a", 0, 0.241, 0.4965], ["Ta", "2a", 0, 0.551, 1.0031], ["Ta", "2a", 0, 0.7567, 0.4957], ["S", "2a", 0, 0.0581, 0.3953], ["S", "2a", 0, 0.1886, 0.8607], ["S", "2a", 0, 0.3493, 0.1088], ["S", "2a", 0, 0.393, 0.6378], ["S", "2a", 0, 0.5549, 0.3911], ["S", "2a", 0, 0.7, 0.8667], ["S", "2a", 0, 0.8523, 0.1006], ["S", "2a", 0, 0.9076, 0.6304]], "relaxed_in": "r²SCAN+rVV10", "starting_structure": "a guess, made by putting other elements into another crystal's structure, and relaxing or resizing it with learned potentials"}, "ground_state": {"method": "r²SCAN+rVV10", "program": "dft", "energy_above_hull_meV_per_atom": 0, "magnetic_order": "none"}, "notes_on_the_results": {"notes": ["Two bands meet at the conduction bottom.", "The gap of these bands, 0.51 eV, is well under HSE06's with spin–orbit coupling, 0.99, so their edges may be other states than the real ones, or have other shapes.", "The remaining notes are on the crystal's structure and ground state.", "At its size, the gap in r²SCAN+rVV10 is typically 20 to 40% too narrow, by our tests, and can be under half the real one."], "on_the_method": {"known_error": "These bands' gap is far from HSE06's, which our tests don't cover, and a light band's mass can then be off by a factor of two or more."}}, "run_times": {"this_property": ["r²SCAN+rVV10 single point with band energies, 7 runs (24 atoms, 48 k-points): from 22 s (bands at 32 k-points) to 1.9 min (bands at 320 k-points) on 16 vCPUs (AMD EPYC), summing to 7.1 min.", "BoltzTraP2, band interpolation and Boltzmann transport (24 atoms, 10 bands, 381 irreducible k-points): 14 s on 4 vCPUs (AMD EPYC).", "Together these used 1.9 vCPU-hours."]}}